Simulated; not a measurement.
{"film": "amorphous In–Ga oxide (In:Ga = 1:2)", "defect": "one Cl in place of an O", "series": "Cl atoms in place of O in amorphous In–Ga oxide (In:Ga = 1:2), from site to site", "method": "Plane-wave PAW DFT in our DFT code, at the one k-point (¼, ¼, ¼) and at the film's own fixed lattice. r²SCAN found the structures, with the middle of a smooth cutoff at 330 eV in the searches and then at 540 eV. HSE06, DD-PBE0 and HISS are single points at those structures, at 510 eV. DD-PBE0 has 1/ε∞ = 0.284 of exact exchange, by the film's calculated ε∞, and HISS is a double range-separated hybrid. An even number of electrons was relaxed without spin, and then tested for a lower magnetic state in r²SCAN, but not in the hybrids. \"HSE06, relaxed\" is no single point, but has each structure converged again in HSE06. At each charge DFT relaxed starting structures about the site. Where a first round of those gave a form of the wanted sort, with an even number of electrons, a learned potential proposed more. The lowest form of that sort was taken, which needn't be the lowest in the cell. Where hops were searched, it then settled, step by step, into any lower minimum that it reaches with its charge kept, either over less than 0.2 eV or, if that minimum is no hop away, by a way no higher than its lowest hop. The film wasn't annealed about it. At +1 it's the ion Cl⁻ at the chosen O's site, or within 2.5 Å of it. At −1, r²SCAN searched for a form that traps two further electrons on metals, of which one lies within 4.2 Å of that site or of the ion. Where there is none, or the level (+1/−1) lies over the conduction edge, it's a shallow donor as far as this search shows, and any such trap is at most metastable. Its starts had the ion at or beside its site, so that form and level are for an ion that has had no time to diffuse away. Parting into a neutral vacancy and a distant ion is often lower, and is estimated apart, where both were calculated. That adds the vacancy's formation energy to that of the added ion that is its cell's lowest in r²SCAN, with no interaction or barrier. Charge 0 wasn't searched, since all three traps of one electron that we tested gave it to the band in a larger cell. A hop moves the defect by over 1.5 Å, or changes which anions are bonded to each other. It keeps its charge all the way, and in r²SCAN has a barrier back of at least 0.15 eV. Ways on which the charge leaves for a band weren't aimed at, and don't count. A move of under 2.5 Å counts only if the ion both loses a metal and gains one. Changing places with an O was hardly searched. A hop may only cross the void that it's in, and leaving that can take several times as much, so the lowest doesn't show how mobile it is. Its hops were aimed at places between the film's atoms. Most leave its own site vacant, though an O may move in. Those by way of a second vacancy, which may be far lower, weren't searched. A hop's barrier is r²SCAN's highest saddle over the start, with no zero-point energy or correction for images. Where it has several, those within 0.1 eV of that one were tested too, and some lower ones, as where its prefactor is large. Its rate adds the waiting time over any of them that lengthens the wait by a quarter or more in some method. An untested one may still be the slowest. A rate is along that one way, and counts no time in any minimum but the start. A hop's end may fall further. A single hop may be undone, so these aren't the activation energies of diffusion. Climbing-image nudged elastic bands (NEBs) ran towards the likeliest neighbouring minima. A saddle was sought at each hump, and any that converged was relaxed down both sides, until saddles, or NEBs with no hump, joined the two ends, or a few rounds had run. The lowest hops found are given, with each sort of end in turn. Rates are from harmonic transition-state theory with quantum modes and no thermal expansion, times Skodje and Truhlar's tunnelling factor for a parabolic barrier. A prefactor is one saddle's rate divided by exp(−barrier/kT), so it includes the zero-point energy, which the barrier leaves out. Every method's rate has r²SCAN's prefactor, in which any other mode within 15 cm⁻¹ of zero counts as 15. The modes are the whole cell's, at the lower cutoff. Structures and charges are r²SCAN's. A way that was still unjoined after a few rounds of NEBs was dropped, unless those put it under every joined hop, in which case more were run. In, Ga and Zn count as bonded to O, F or N within 2.65, 2.35 and 2.5 Å, and to Cl within 0.35 more. Two anions are bonded within 2.1 Å, or 2.3 with Cl. A metal's count of O leaves out an added O₂. Its bond to O is broken or made if it passes that length by 0.15 Å on both sides.", "film's_making": "The film is modelled by 8 cubic, periodic and stoichiometric cells of 180 atoms, with no surface and no hydrogen of their own. A learned potential cooled each from a melt, at 10 K/ps from 1,900 to 700 K, at no pressure. r²SCAN relaxed the cells to zero pressure, though a cube keeps a shear stress of about 1 GPa, and aged them: it put a vacancy (neutral, and +2) or a proton at each O, or a hydride beside each metal atom, relaxed, undid that and relaxed again, and kept any form that was over 0.04 eV lower with no O–O or metal–metal bond. A wider search can still find lower ones. A sputtered or ALD film isn't made so, and its structure may differ.", "known_errors": "At 14 sites of seven such defects in two compositions, r²SCAN's search was repeated with about twice the starts and paths. Two, of F and Cl in an O's place, found lower starts and hadn't ended. Of the others' 14 lowest barriers, eight stayed within 0.05 eV, and six fell, by 3 to 23%, so a lower hop is often missed. Converged again in cells four times as large, in r²SCAN at the lower cutoff, 13 barriers moved by 0.06 eV (root mean square; 4% of their mean), and one of them by about 20%. Another, which moves 26 atoms, didn't converge there. At the same structures, 94 r²SCAN barriers, none of them O₂'s, differed in VASP by 0.05 eV (root mean square; 4% of their mean), and the oxide ion's by 9%. Against the RPA at the same structures, 131 barriers of F, Cl, N₂ and the oxide ion differed by 8% in r²SCAN, 4% in HSE06, 5% in DD-PBE0 and 14% in HISS (root mean squares, over their mean of 1.3 eV). These defects' prefactors weren't tested, and nor was the harmonic approximation.", "lab_check": "We know of no measured barrier or rate that is surely this defect's, so these values are unchecked.", "cell": {"atoms": "In24 Ga48 O108", "side_Å": 13.04, "film's_density_g/cm³": 5.82}, "site": "cell 5, site 73 (In2Ga), an O that was chosen at random, apart from its cell's others", "charges": [{"charge": "+1", "start": {"it_is": "a chloride ion", "its_anions": [{"atom": "Cl", "its_metals_(and_how_many_O_each_has)": "Ga at 2.41 Å (4 O), In at 2.45 Å (5 O), In at 2.87 Å (5 O)", "Bader_charge_e": -0.63}]}, "search": "18 relaxations at neighbouring places, 23 NEBs and 21 saddles, some of which may be the same", "hops": [{"hop": "Cl moves to another place", "its_move_Å": 3.08, "its_metals": {"kept": "In", "lost": "InGa", "gained": "InGa"}, "from_its_site_at_the_start_and_the_end_Å": [0.7, 2.5], "an_O_ends_within_1_Å_of_where_it_was": false, "saddles_on_the_way": 1, "film's_change": {"furthest_move": "Cl by 3.08 Å", "move_over_0.5_Å": "1 Cl, 13 O, 2 In and 1 Ga", "bonds_broken": "4 In–O and 3 Ga–O", "bonds_made": "1 In–O and 4 Ga–O"}, "saddle": {"its_unstable_mode_moves_most": "Cl", "its_anions": [{"atom": "Cl", "its_metals_(and_how_many_O_each_has)": "In at 2.48 Å (4 O), In at 2.52 Å (4 O), Ga at 2.60 Å (4 O)", "Bader_charge_e": -0.63}], "atoms_within_3.5_Å_of_the_moving_Cl_xyz": "Cl 0.00 0.00 0.00; In -0.11 1.30 2.11; In 2.12 -1.33 0.28; O -0.99 -0.61 -2.32; Ga 0.41 0.64 -2.49; O 2.68 0.56 1.05; O -2.33 1.74 -0.55; O -0.62 -0.60 2.83; O -0.26 3.02 0.92; O 1.37 -2.53 -1.46; O 1.10 -2.68 1.52; Ga -2.40 0.74 -2.17; O -0.79 2.08 -2.47; O 2.05 0.00 -2.61; Ga -0.09 -2.19 -2.57", "imaginary_wavenumber_cm⁻¹": 50}, "end": {"it_is": "a chloride ion", "its_anions": [{"atom": "Cl", "its_metals_(and_how_many_O_each_has)": "Ga at 2.31 Å (3 O), In at 2.86 Å (5 O), In at 2.90 Å (4 O)", "Bader_charge_e": -0.68}]}, "end_over_the_start_eV": {"r²SCAN": 1.37, "HSE06": 1.5, "DD-PBE0": 1.55, "HISS": 1.71}, "barrier_eV": {"r²SCAN": 1.87, "HSE06": 1.97, "DD-PBE0": 2.01, "HISS": 2.15, "HSE06, relaxed": 1.96}, "barrier's_range_across_methods": {"eV": 0.28, "percent_of_their_mean": 14}, "zero-point_change_eV": -0.03, "rates": {"100 °C": {"prefactor_THz": 14.0, "log10_of_the_rate_per_second": {"r²SCAN": -12.0, "HSE06": -13.5, "DD-PBE0": -14.0, "HISS": -15.9, "HSE06, relaxed": -13.3}, "range_in_decades": 3.8}, "250 °C": {"prefactor_THz": 14.0, "log10_of_the_rate_per_second": {"r²SCAN": -4.8, "HSE06": -5.9, "DD-PBE0": -6.2, "HISS": -7.6, "HSE06, relaxed": -5.7}, "range_in_decades": 2.7}, "400 °C": {"prefactor_THz": 13.0, "log10_of_the_rate_per_second": {"r²SCAN": -0.8, "HSE06": -1.6, "DD-PBE0": -1.9, "HISS": -3.0, "HSE06, relaxed": -1.5}, "range_in_decades": 2.1}}, "notes": ["At the end, relaxing in HSE06 led to another structure, with a move of 0.6 Å, so that has no value.", "Much of the cell rearranges on the way, so its barrier and prefactor may depend strongly on the cell's size."]}], "barriers_of_the_other_hops_that_were_found,_in_r²SCAN_at_the_lower_cutoff_eV": [2.24, 2.84]}], "note_on_the_runs": "A run of rough relaxations has up to four, with the time of all and the steps of the longest.", "run_times": ["rough r²SCAN relaxations of a search, in our DFT code, 5 runs (180 atoms): 439 to 1,118 s each on 4 vCPUs (AMD EPYC 9755).", "rough r²SCAN bands, with their saddles and descents, in our DFT code, 23 runs (180 atoms): 262 to 7,669 s each on 4 vCPUs (AMD EPYC, AMD EPYC 9755, Intel Xeon).", "r²SCAN saddle search and single point, in our DFT code (180 atoms): 1,310 s on 8 vCPUs (Intel Xeon).", "single points in HSE06, DD-PBE0, HISS, with the search for lower states, in our DFT code, 2 runs (180 atoms): 41 to 45 s each on one H100.", "HSE06 saddle search and single point, in our DFT code (180 atoms): 33 s on one H100.", "r²SCAN relaxation and single point, in our DFT code (180 atoms): 1,168 s on 8 vCPUs (Intel Xeon).", "HSE06 relaxation and single point, in our DFT code (180 atoms): 24 s on one H100.", "the whole cell's rough r²SCAN force constants, by finite differences, in our DFT code, 2 runs (180 atoms): 13,387 to 16,892 s each on 4 vCPUs (AMD EPYC, Intel Xeon)."]}